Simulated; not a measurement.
{"property": "segregation of a dopant, solute or vacancy to a planar fault", "host": "C", "host_structure": "diamond-cubic", "fault": "intrinsic stacking fault on (1 1 1)", "guest": "In on a site of C, neutral, with its carrier, as in a heavily doped crystal", "series": ["Guests on sites of C at the intrinsic stacking fault on (1 1 1) in diamond-cubic C"], "definition": "A segregation energy is that of the cell with the guest at a site, less that with it at the reference, 10.6 Å from the fault's middle. A negative one means that the fault binds the guest. The record is for this charge alone, which needn't be the stable one. The dopant's carrier stays in the cell, at 6.7×10²⁰ per cm³, so a shallow one stands for a heavily doped crystal, and not for a lone neutral dopant.", "method": "r²SCAN, with plane waves and PAW, in a fixed periodic cell of 264 sites, in which the faults lie 23 Å apart and the guest 8.7 Å from its images. The learned potential PET-MAD, which knows no charge, relaxed 24 starts, with the guest or its neighbours pushed off each site. r²SCAN relaxed every atom, from each ideal site, shaken and without symmetry. The plane waves faded out smoothly about a cutoff of 390 eV, with Gaussian smearing of 0.05 eV, and energies are taken to zero width. It was relaxed on 4×4×1 k-points, and its energy is on 8×8×2. The DFT code's search for lower electronic states ran on each final structure, on the coarser mesh, and included magnetic ones. HSE06 and PBEsol repeated the main sites as single points on r²SCAN's structures, at 390 and 390 eV. The structures were scaled by 0.998 for PBEsol, which brings the pure host to that functional's own volume. HSE06 took the coarser mesh, and its energies add r²SCAN's change from that to the finer one. There is no spin–orbit coupling, and no vibration or temperature. Neighbours are listed out to 1.88 Å, or to 1.22 times the nearest one's distance if that is more.", "known_errors": "No segregation energy has been checked against a measurement. Wider or longer cells moved ten guests' energies by 0.003 eV (3%) on average, and at most by 0.019. A search with about three times the starts, and harder shakes, changed one of 32 cases drawn at random by over 0.01 eV: an interstitial H, by 0.08. None of those guests had a lone pair.", "segregation_energy_on_the_site_nearest_the_fault's_middle_eV": {"r2SCAN": -0.974, "HSE06": -0.841, "PBEsol": -0.958}, "agreement": "The methods agree on the sign. They span 0.133, or 14% of their mean size.", "sites": [{"height_ang": -0.26, "segregation_energy_eV": {"r2SCAN": -0.974, "HSE06": -0.841, "PBEsol": -0.958}, "r2SCAN": {"without_the_guest": {"stacking": "hexagonal", "neighbours_ang": "3 C at 1.544, 1 C at 1.564", "bader_charge_e": 0.0}, "neighbours_ang": "1 C at 1.891, 3 C at 1.927", "move_off_the_site_ang": 0.04, "bader_charge_e": 1.36, "moment_muB": 0.11, "segregation_on_the_coarser_mesh_eV": -0.973}}, {"height_ang": -1.82, "segregation_energy_eV": {"r2SCAN": -0.341, "HSE06": -0.247, "PBEsol": -0.381}, "r2SCAN": {"without_the_guest": {"stacking": "hexagonal", "neighbours_ang": "3 C at 1.543, 1 C at 1.564", "bader_charge_e": -0.01}, "neighbours_ang": "1 C at 1.881, 3 C at 1.910", "move_off_the_site_ang": 0.02, "bader_charge_e": 1.33, "moment_muB": 0.13, "segregation_on_the_coarser_mesh_eV": -0.34}}, {"height_ang": -2.34, "segregation_energy_eV": {"r2SCAN": -0.463}, "r2SCAN": {"without_the_guest": {"stacking": "cubic", "neighbours_ang": "4 C at 1.542", "bader_charge_e": 0.01}, "neighbours_ang": "1 C at 1.889, 3 C at 1.924", "move_off_the_site_ang": 0.02, "bader_charge_e": 1.37, "moment_muB": 0.11, "segregation_on_the_coarser_mesh_eV": -0.461}}, {"height_ang": -3.88, "segregation_energy_eV": {"r2SCAN": 0.188}, "r2SCAN": {"without_the_guest": {"stacking": "cubic", "neighbours_ang": "4 C at 1.541", "bader_charge_e": 0.0}, "neighbours_ang": "1 C at 1.880, 3 C at 1.906", "move_off_the_site_ang": 0.0, "bader_charge_e": 1.34, "moment_muB": 0.13, "segregation_on_the_coarser_mesh_eV": 0.189}}, {"height_ang": -10.05, "segregation_energy_eV": {"r2SCAN": 0.023}, "r2SCAN": {"without_the_guest": {"stacking": "cubic", "neighbours_ang": "4 C at 1.541", "bader_charge_e": 0.0}, "neighbours_ang": "1 C at 1.887, 3 C at 1.909", "move_off_the_site_ang": 0.03, "bader_charge_e": 1.34, "moment_muB": 0.13, "segregation_on_the_coarser_mesh_eV": 0.024}}, {"height_ang": 10.56, "role": "the reference", "stands_at_eV": 0.0, "r2SCAN": {"without_the_guest": {"stacking": "cubic", "neighbours_ang": "4 C at 1.541", "bader_charge_e": 0.0}, "neighbours_ang": "1 C at 1.888, 2 C at 1.893, 1 C at 1.945", "move_off_the_site_ang": 0.04, "bader_charge_e": 1.34, "moment_muB": 0.12}}], "relaxation_volume_at_the_reference_from_the_cell's_pressure_r2SCAN_ang3": 16.5, "clean_fault_r2SCAN": {"energy_mJ_per_m2": 296, "expansion_along_the_normal_ang": 0.057, "volume_for_each_site_ang3": 5.65}, "perfect_crystal_r2SCAN": {"space_group": "Fd-3m (227)", "unstrained_cell_to_which_the_indices_refer": {"a_ang": 3.56, "b_ang": 3.56, "c_ang": 3.56, "alpha": 90.0, "beta": 90.0, "gamma": 90.0}, "bulk_modulus_at_fixed_shape_and_sites_GPa": 452, "unstrained_gap_eV": 4.36}, "structures_r2SCAN": {"about": "The atoms are those nearest the guest, in Å from it, with z along the fault's normal.", "cell_ang": [[7.551, -4.36, 0.0], [0.0, 8.72, 0.0], [0.0, 0.0, 22.665]], "at_a_height_of_-0.26_ang": ["In 0.000 0.000 0.000", "C 0.000 0.000 -1.891", "C 1.553 0.897 0.706", "C 0.000 -1.793 0.706", "C -1.553 0.897 0.706", "C 2.578 0.025 0.055", "C 1.267 -2.245 0.055", "C -2.578 0.025 0.055", "C -1.311 2.220 0.055", "C 1.311 2.220 0.055", "C -1.267 -2.245 0.055", "C 1.277 0.737 -2.143", "C 0.000 -1.475 -2.143", "C -1.277 0.737 -2.143", "C 1.319 0.761 2.175", "C 0.000 -1.523 2.175", "C -1.319 0.761 2.175", "C 0.000 0.000 2.658"], "at_the_reference": ["In 0.000 0.000 0.000", "C 0.041 0.024 1.888", "C 0.044 -1.767 -0.679", "C -1.508 0.921 -0.679", "C 1.579 0.912 -0.677", "C -1.242 -2.231 -0.045", "C -2.552 0.040 -0.045", "C -1.247 -0.720 2.121", "C 1.313 2.227 -0.034", "C 2.585 0.023 -0.034", "C 1.296 -2.249 -0.048", "C -1.299 2.247 -0.048", "C 1.302 -0.724 2.134", "C 0.024 1.489 2.134", "C 1.315 0.759 -2.135", "C 0.023 -1.514 -2.144", "C -1.299 0.777 -2.144"]}, "run_times": ["r²SCAN relaxation of the perfect crystal, in the DFT code (2 atoms): 6 s on 8 vCPUs (AMD EPYC).", "r²SCAN relaxation of a fault, with single points of it and of the perfect crystal, in the DFT code (22 atoms): 22 s on 16 vCPUs (AMD EPYC).", "a search of a guest's sites and forms on the learned potential PET-MAD (264 atoms): 252 s on 16 vCPUs (Intel Xeon).", "r²SCAN runs of the wide cell without a guest, in the DFT code, 2 runs (264 atoms): 43 to 174 s each on 16 vCPUs (AMD EPYC 9755).", "r²SCAN relaxation and single point of a guest at one site, in the DFT code, 2 runs (264 atoms): 2,795 to 4,717 s each on 16 vCPUs (AMD EPYC 9755, Intel Xeon Platinum 8124M).", "r²SCAN relaxation and single point of a guest at one site, in the DFT code, in which at least one calculation stopped for want of memory, 4 runs (264 atoms): 3,356 to 4,779 s each on 16 vCPUs (AMD EPYC 9755, Intel Xeon 6975P-C).", "HSE06 single points on r²SCAN's structures, in the DFT code (264 atoms): 269 s on one H100.", "PBEsol search for the perfect crystal's volume, in the DFT code (2 atoms): 3 s on 8 vCPUs (AMD EPYC).", "PBEsol single points on r²SCAN's structures, in the DFT code, in which at least one calculation stopped for want of memory (264 atoms): 1,420 s on 16 vCPUs (AMD EPYC 9755).", "PBEsol single points on r²SCAN's structures, in the DFT code, 2 runs (264 atoms): 409 to 456 s each on 16 vCPUs (AMD EPYC 9755)."]}